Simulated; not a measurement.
{"formula": "CmCrPo2O", "space_group": "C2/m", "property": "magnetic ground state among collinear orders", "method": {"name": "r²SCAN", "program": "dft", "known_error": "On compounds of Ce, Yb and the actinides in our tests, it told rightly whether a magnet has a net moment or is an antiferromagnet in 29 of 41, and gave moments to 30 of 43 that have no magnetic order."}, "notes": ["The moments are spins alone, and a site's is that within a sphere whose radius is about 0.4 of its atom's shortest bond.", "A label such as Cr1 counts that element's sites, in the structure's order.", "The values with spin–orbit coupling rest on a further run, with no atom moved and the spins started along c. All the others leave it out.", "Nearly all the compounds of Cm and Po from which the hull is built are copies of like elements' compounds, so a missing competing phase is likelier than usual.", "Plain r²SCAN's moments in the antiferromagnetic metals that we tested were about right where the measured ones are large, but 1 to 2 μB too high where those are about 2 μB or less. Plain r²SCAN also gives moments, small or large, to many metals that have no magnetic order."], "caution": "Some of these results are doubtful; see the notes after them.", "structure": {"cell": {"a": 12.149, "b": 4.069, "c": 9.745, "beta": 94.28}, "sites": [["Cm", "4i", 0.2098, 0, 0.3511], ["Cr", "2a", 0, 0, 0], ["Cr", "2d", 0, 0.5, 0.5], ["Po", "4i", 0.0605, 0, 0.7083], ["Po", "4i", 0.3499, 0, 0.9288], ["O", "4i", 0.336, 0, 0.5441]], "relaxed_in": "r²SCAN", "starting_structure": "a guess, made by putting other elements into another crystal's structure, with its cell estimated from like compounds, by learned potentials and a fit to DFT's volumes"}, "values": {"magnetic_order": "antiferromagnetic", "kind_of_order_is_decided_in_this_method": false, "net_moment_μB_per_formula_unit": 0.0, "site_moments_μB": {"Cm": [6.36, -6.36], "Cr1": [3.49, -3.49], "Cr2": [2.89, -2.89], "Po1": [0.12, -0.12], "Po2": [0.1, -0.1]}, "with_spin_orbit": {"sizes_of_spin_moments_μB": {"Cm": 6.18, "Cr": {"from": 2.93, "to": 3.56}}}, "without_it_on_the_same_k_points": {"sizes_of_spin_moments_μB": {"Cm": 6.36, "Cr": {"from": 2.88, "to": 3.48}}}, "list_of_orders": [{"order": "the ground state's order (spins opposed in all of the Cm–Cm pairs at 3.62 Å, all of the Cm–Cr2 pairs at 3.67 Å, none at 3.71 Å and all of the Cm–Cr1 pairs at 4.08 Å)", "energy_meV_per_magnetic_atom": -11.2}, {"order": "spins opposed in all of the Cm–Cm pairs at 3.62 Å, half of the Cm–Cr2 pairs at 3.67 Å, half at 3.71 Å and half of the Cm–Cr1 pairs at 4.08 Å", "energy_meV_per_magnetic_atom": -9.9}, {"order": "Cm opposed to Cr (spins opposed in none of the Cm–Cm pairs at 3.62 Å, all of the Cm–Cr2 pairs at 3.67 Å, all at 3.71 Å and all of the Cm–Cr1 pairs at 4.08 Å)", "energy_meV_per_magnetic_atom": -4.6}, {"order": "parallel spins", "energy_meV_per_magnetic_atom": 0}]}, "ground_state": {"method": "r²SCAN", "program": "dft", "energy_above_hull_meV_per_atom": 108}, "notes_on_the_results": {"notes": ["By their coarse meshes of k-points, the list's energies can be several meV off.", "The magnetic order is undecided, since the lowest states are too close to rank with confidence. One of them has a net moment of 3.2 μB per formula unit, and the values are for another. Spins are opposed in all of the Cm–Cm pairs at 3.62 Å and in all of the Cm–Cr2 pairs at 3.65 Å. The spins form alternating (1 0 −2) layers, 2.3 Å apart.", "This is the lowest state found from 14 collinear starts. The list's distances and energies, per Cm or Cr atom, are from rougher runs with fewer k-points, on the structure relaxed from parallel spins. With the two compared states relaxed and with the full k-points, this state lies 12.5 meV per Cm or Cr atom below parallel spins. The list leaves out further states, from +1.4 up."]}}